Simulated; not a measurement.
{"reaction": "GeCl4 + AlH(CH3)2 → GeHCl3 + Al(CH3)2Cl", "what": "Exchange of ligands in the gas: Cl on Ge changes places with H on the Al of AlH(CH3)2.", "about": "One reaction of two uncharged molecules in the gas. The first is a precursor for atomic layer or chemical vapour deposition, a fragment of one or the product of its earlier exchanges, and the other a co-reactant, etchant, by-product or radical that it may meet. Such reactions run where doses overlap, and are only analogues of those on a surface. The reaction was listed by rule, so the same pair may react faster in another way, and its molecules may never have been made. Each is taken as a monomer, though some, such as BH3 and many of Al's, dimerise. Formulas show which atoms are joined, and no multiple bonds.", "method": {"program": "PySCF 2.15.1, in Gaussian basis sets with density fitting. Elements beyond Kr have scalar-relativistic core potentials, and lighter ones no relativity.", "search": "The learned potential OrbMol-v2 searched each molecule's shapes, conformers and spins. It sought the path from random guesses with the bonds half made, and by drawing the free molecules together, and followed each saddle down on both sides. Isomers of one complex are taken to interconvert freely.", "structures": "The lowest few forms of each molecule and the lowest path's saddles were relaxed in ωB97X-D3(BJ), in def2-TZVP with def2-SVP on C and H. So were that path's intermediates, and the reactants' complex and the deepest one where the potential binds them by over 34 kJ/mol, in one whole spin. That functional also gave the harmonic vibrations (by finite differences), the dipoles, the Mayer bond orders and the Hirshfeld charges, whose free atoms are spherical, spin-restricted Hartree–Fock ones.", "energies": "Single points on those structures in def2-TZVPD, with no counterpoise correction. ωB97M-V is the main method, and each molecule has the spin that is lowest in it. Open shells are unrestricted, and so is a singlet saddle, pair's complex or molecule with a partly filled d shell, where ωB97X-D3(BJ) finds that lower. Those states were tested for stability only in that functional, from which the others start. The d⁰ molecules of Cr, Ru and Os were tested too, unless a doubt says otherwise, but are taken as open shells only where all four functionals prefer that by 8 kJ/mol or more, since exact exchange favours it. Other singlet molecules are restricted and untested. r²SCAN has no exact exchange, and usually puts barriers too low. Spin–orbit coupling is left out, but for the levels of free O, OH and halogen atoms, which are from separate first-order PBE0 runs in our DFT code.", "CCSD(T)": "On restricted Hartree–Fock orbitals with a frozen core, in def2-TZVPP, plus MP2's change on going to def2-QZVPP. It isn't extrapolated to a complete basis. Transition metals' outer s and p shells, and the d shells of Ga to Br and In to I, are correlated in these valence bases with no counterpoise correction, which overbinds their saddles and complexes (by up to 26 kJ/mol, or 39%, in a few tests in MP2).", "thermal_terms": "Ideal gases at 1 bar, of rigid rotors with unscaled harmonic vibrations, each in one conformer. The entropy of modes under about 100 cm⁻¹ is damped by Grimme's formula. All the methods share these terms.", "rates": "Transition-state theory from the free reactants over each saddle, with Eckart's tunnelling. That is in series with their meeting, as hard spheres 5 Å across, and with the products' parting, by detailed balance with such a meeting (or for a single product, with its falling apart at kT/h). They're forward rates, in the limit of high pressure, with any complex in a steady state. An error of 10 kJ/mol changes one eightfold at 300 °C. The shared entropies' error can be tenfold too, and isn't in the spread."}, "known_errors": ["Against measurements on small molecules, ωB97M-V missed three of our five marks. Its reaction enthalpies are off by 7 kJ/mol on average (8%) in 27 cases with no transition metal, which passed, and by 20 (24%) in 14 with one, which missed. Its 16 rates of abstraction are off threefold on average, which passed. Its 12 other rates are off twentyfold, and their changes between like cases by 106%, which missed. The worst are its only two of transition metals: Ti(NMe2)4 with NH3 is ten million times too slow, for no known reason, and Fe(CO)4 with H2, which changes spin, 20,000 times too fast. Its 20 activation energies are off by 7 kJ/mol (42%), which missed. In that order CCSD(T), which lacks that Ti case, is off by 6%, 16%, elevenfold, eightfold and 21%. Four more cases have no calculated rate. Nearly all the rates are of silanes and germanes, and none is of Mo, W, Ru, Rh or Ir, nor of an exchange between centres, a silylation, an addition to an oxo or a transfer of O.", "In 47 random cases with a rate, most of them small, a separate search from other random starts gave one over ten times higher in 1 (2%), by 300,000 times, and over ten times lower in 2.", "DFT refines only the potential's lowest saddle for a stage, unless that fails. "], "molecules": {"GeCl4": {"spin": "singlet", "reacting_bonds": ["Ge–Cl 2.11 Å, order 1.12"], "charges_e": ["Ge +0.42"], "dipole_D": 0.0, "symmetry_number": 12}, "AlH(CH3)2": {"spin": "singlet", "reacting_bonds": ["Al–H 1.59 Å, order 0.94"], "charges_e": ["Al +0.55"], "dipole_D": 0.75, "symmetry_number": 2}, "GeHCl3": {"spin": "singlet", "reacting_bonds": ["Ge–H 1.52 Å, order 0.91"], "charges_e": ["Ge +0.41"], "dipole_D": 1.5, "symmetry_number": 3}, "Al(CH3)2Cl": {"spin": "singlet", "reacting_bonds": ["Al–Cl 2.11 Å, order 1.14"], "charges_e": ["Al +0.58"], "dipole_D": 2.18, "symmetry_number": 2}}, "reaction_enthalpy_at_298_K_kJ_mol": {"ωB97M-V": -113.5, "PW6B95-D3(BJ)": -113.6, "PBE0-D3(BJ)": -113.2, "r²SCAN-D4": -115.6, "CCSD(T)": -114.8, "range": "2.4 kJ/mol, 2% of their mean size", "signs": "agree"}, "of_which_zero_point_kJ_mol": 5.6, "reaction_entropy_at_298_K_J_mol_K": 13.5, "ωB97M-V_reaction_free_energy_at_1_bar_kJ_mol": {"100 °C": -118.6, "200 °C": -119.9, "300 °C": -121.2, "400 °C": -122.5}, "paths": [{"whole_spin": "singlet", "tries": 64, "path": "The lowest found. A lower one may exist.", "stages": [{"no_barrier": "On the potential the free reactants can fall together into the products' complex with no barrier. ωB97X-D3(BJ) single points at 21 places on that approach, from +2 to -129 kJ/mol over those molecules in their lowest spins, show none over 4 kJ/mol, though one between two of them wouldn't show, and that functional and basis tend to bind more than ωB97M-V does."}], "lowest_complexes_found": [{"what": "the products' complex", "enthalpy_over_the_free_reactants_at_298_K_kJ_mol": {"ωB97M-V": -148.1, "PW6B95-D3(BJ)": -149.0, "PBE0-D3(BJ)": -147.7, "r²SCAN-D4": -147.8, "range": "1.3 kJ/mol, 1% of their mean size", "signs": "agree"}, "entropy_at_298_K_J_mol_K": -148.5, "parting": ["Ge–Cl 3.32 Å, order 0.09", "Al–H 4.04 Å, order 0.00"], "forming": ["Ge–H 1.51 Å, order 0.91", "Al–Cl 2.15 Å, order 0.98"], "other_bonds_between_the_two": ["Cl–Al 2.57 Å, order 0.32"], "charge_on_the_first_reactants_atoms_e": -0.04}]}], "rates": {"no_saddle": "The methods enter only by the reaction's free energy, so their agreement says nothing of the rate's error.", "°C": [100, 200, 300, 400], "log10_rate_constant_cm3_per_molecule_and_s": {"hard spheres": [-9.5, -9.4, -9.4, -9.4]}, "ωB97M-V_log10_chance_per_collision": [0.0, 0.0, 0.0, 0.0], "ωB97M-V_limited_at_300_°C_by": "the reactants' meeting, so this is only a ceiling, and the need to line up can make the real rate far lower"}, "run_times": ["search over shapes, conformers and spins, with the learned potential OrbMol-v2, 4 runs (5 to 10 atoms): 13 to 28 s each on 4 vCPUs (AMD EPYC).", "ωB97X-D3(BJ) relaxations and vibrations, and single points in four functionals, in PySCF, 2 runs (5 atoms): 82 to 176 s each on 8 vCPUs (AMD EPYC).", "ωB97X-D3(BJ) relaxations and vibrations, and single points in four functionals, in PySCF, 2 runs (10 atoms): 106 to 141 s each on 4 vCPUs (AMD EPYC).", "search for a reaction's path, with the learned potential OrbMol-v2 (15 atoms): 328 s on 16 vCPUs (AMD EPYC).", "ωB97X-D3(BJ) single points along a path, in PySCF (15 atoms): 451 s on 8 vCPUs (AMD EPYC).", "ωB97X-D3(BJ) relaxation of a complex, its vibrations, and single points in four functionals, in PySCF (15 atoms): 1,786 s on 8 vCPUs (AMD EPYC).", "CCSD(T) in a triple-zeta basis, and MP2 in that and a quadruple-zeta one, in PySCF, 3 runs (5 to 10 atoms): 159 to 247 s each on 8 vCPUs (AMD EPYC).", "CCSD(T) in a triple-zeta basis, and MP2 in that and a quadruple-zeta one, in PySCF (10 atoms): 158 s on 4 vCPUs (AMD EPYC)."]}